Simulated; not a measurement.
{"property": "nucleation of a metal on a surface: a small cluster, flat against heaped", "metal": "Ta", "atoms": 5, "substrate": "hydroxylated α-Al₂O₃(0001), with 15.3 bridging OH per nm²", "series": ["Ta clusters on hydroxylated α-Al₂O₃(0001), with 15.3 bridging OH per nm², by the number of atoms", "Clusters of 5 atoms on hydroxylated α-Al₂O₃(0001), with 15.3 bridging OH per nm², by the metal", "Clusters of 5 Ta atoms, by the substrate"], "slab": "The slab was cut from the bulk crystal, with 4 Al–O₃–Al layers, of which the lowest is held. Each outer Al was replaced by three H. Its back is bare and relaxed. Its cell has 154 atoms.", "method": "Plane-wave PAW DFT, with a dipole correction, a 2×2 k-mesh and 0.03 eV of Gaussian smearing, from which the energies are extrapolated to none. r²SCAN+rVV10 (cutoff 570 eV) chose the structures. PBEsol (510 eV) and rev-vdW-DF2 (510 eV) relaxed those again wherever they give a value, with no wider search. All are on r²SCAN+rVV10's lattice. In the DFT code each final energy had a search for lower electronic states with collinear spins, which doesn't try every magnetic order. There is no spin–orbit, zero-point or thermal term, and no vibrations were calculated. The free atom is in each method's lowest state, which needn't be the real atom's.", "search": "The learned potentials PET-MAD-S v1.6.0 and PET-OMat-S v1.0.0 (with D3) and a third one relaxed 566 random, grown and altered starts, and any that split or came within 4.3 Å of its periodic image was dropped. r²SCAN+rVV10 at 450 eV on a 1×1 k-mesh shifted off Γ began to relax 19 of their low structures, and went on with 10, of which 4 had the full settings. A potential also chose some of the relaxations' steps, but every structure here ends on DFT's own forces (at most 0.06 eV/Å, or 0.08 in the other relaxed methods).", "definitions": "A cluster is heaped if an atom sits on top of others, or stands over 1.2 Å above one and clearly further from the slab, so an upright one counts. Any other is called flat, and can be tilted, puckered or even three-dimensional. Either may be a saddle. One under which a bond of the slab has parted counts apart, as reacted. Reactions, alloying and defects weren't searched for. But for their difference, the energies are of the lower of flat and heaped, and a positive binding is a gain.", "known_errors": "This method missed our own marks against measurements. In r²SCAN+rVV10, dimers' binding on metals had a median error of 47% (0.09 eV; always guessing the measured median gives 34%), too strong in 6 of 14, with the right sign in 10 of 11 changes over 0.1 eV. Lone atoms' binding, nearly all on metals, had a median error of 26% (0.53 eV; always guessing the measured median gives 15%), too strong in 21 of 26, with the right sign in 48 of 62 changes over 0.1 eV. Whether the flat cluster of six is the lower gave the observed wetting in 50 of 59 pairs, and wrongly said 'wets' in 9 and 'does not wet' in 0, while guessing that metals alone are wetted gets 50. No nitride, silica or passivated face was among these. A search of twice the effort from another seed, on 25 random pairs of this sort, ended over 0.1 eV lower for 8 of 129 structures and as much higher for 1 (by at most 1.2 eV, or 11% of that one's binding against free atoms). It found 6 forms that the first hadn't, and missed 3. With a denser mesh (and a metal one layer thicker) or a wider sheet, the binding per atom of 12 clusters of four against free atoms moved by at most 0.09 eV (2%). Heaped less flat moved by at most 0.11 eV (10% of its mean size), but for one case whose new search missed the lowest heap, by 2.0 eV.", "doubts": ["Some of these results are doubtful; see the notes after them."], "note": "Its flat form's atoms differ in height by 1.1 Å, so that form isn't a level layer.", "energies_eV": {"heaped less flat, for the whole cluster (positive if flat is lower)": {"r²SCAN+rVV10": -3.19, "PBEsol": -2.92, "rev-vdW-DF2": -2.96}, "binding per atom, against lone adatoms": {"r²SCAN+rVV10": 3.56, "PBEsol": 4.08, "rev-vdW-DF2": 3.75}, "binding of the last atom, against a lone adatom": {"r²SCAN+rVV10": 5.18, "PBEsol": 5.45, "rev-vdW-DF2": 5.01}, "energy per atom over the bulk metal": {"r²SCAN+rVV10": 3.25, "PBEsol": 3.22, "rev-vdW-DF2": 3.04}, "binding per atom, against free atoms": {"r²SCAN+rVV10": 5.06, "PBEsol": 5.71, "rev-vdW-DF2": 5.22}, "binding against two clusters, of 3 and 2 atoms": {"r²SCAN+rVV10": 6.92, "PBEsol": 7.03, "rev-vdW-DF2": 6.7}}, "agreement_on_the_sign": {"heaped less flat, for the whole cluster (positive if flat is lower)": "all 3 methods agree", "binding per atom, against lone adatoms": "all 3 methods agree"}, "reacted_over_the_lowest_intact_in_r²SCAN+rVV10_eV": -2.1, "structures_in_r²SCAN+rVV10": {"surface_cell_ang": [[12.58, 0.0], [-6.29, 10.89]], "flat": {"shape": "planar", "raised_atoms": 0, "distances_between_neighbours_ang": [2.37, 2.39, 2.42, 2.46, 2.5, 2.67, 2.77], "each_atom's_nearest_in_the_slab_ang": ["H 2.61", "H 2.52", "O 2.32, H 2.55", "O 2.23, H 2.39", "O 2.21"], "heights_over_the_clean_slab's_highest_atom_but_H_ang": [3.44, 3.35, 2.35, 2.34, 2.3], "largest_move_of_a_slab_atom_but_H_ang": 0.28, "bader_charge_e": 0.33, "atoms'_Hirshfeld_moments_muB": [0.0, 0.4, -0.2, 0.6, 0.1], "moment_of_the_cell_muB": 1.0, "highest_filled_and_lowest_empty_level_on_the_mesh_from_the_vacuum_eV": [-3.74, -3.14], "binding_within_the_cluster_lifted_off_and_frozen_eV": 18.76, "binding_of_that_frozen_cluster_to_the_slab_eV": 3.33, "distance_to_its_periodic_image_ang": 8.2, "atoms_from_its_middle_ang": ["Ta -0.08 0.92 0.69", "Ta -2.37 0.24 0.60", "Ta -1.04 -1.43 -0.41", "Ta 1.39 -1.02 -0.42", "Ta 2.11 1.29 -0.46"], "nearest_slab_atoms_ang": ["O 2.37 1.43 -2.65", "O 1.79 -1.28 -2.59", "O -1.24 -1.65 -2.71", "H 2.51 -1.92 -2.32", "H -2.68 0.13 -1.90", "H -0.57 -0.94 -2.87", "H -0.14 1.00 -1.92", "H 3.08 2.10 -2.76", "H 0.70 3.18 -1.87", "H 0.78 -3.38 -1.90", "H -3.72 -1.78 -1.89", "H 4.43 -0.39 -1.89"]}, "heaped": {"shape": "three-dimensional", "raised_atoms": 3, "distances_between_neighbours_ang": [2.52, 2.53, 2.55, 2.55, 2.59, 2.6, 2.66, 2.66, 2.7], "each_atom's_nearest_in_the_slab_ang": ["O 2.27, O 2.40, O 2.42", "H 3.14, H 3.18", "H 4.27", "O 2.53, H 2.79, H 2.87", "H 3.55"], "heights_over_the_clean_slab's_highest_atom_but_H_ang": [1.79, 3.44, 4.24, 2.49, 3.92], "largest_move_of_a_slab_atom_but_H_ang": 0.12, "bader_charge_e": 0.24, "atoms'_Hirshfeld_moments_muB": [0.2, 0.2, 0.1, 0.9, 1.1], "moment_of_the_cell_muB": 3.0, "highest_filled_and_lowest_empty_level_on_the_mesh_from_the_vacuum_eV": [-3.43, -2.67], "binding_within_the_cluster_lifted_off_and_frozen_eV": 22.1, "binding_of_that_frozen_cluster_to_the_slab_eV": 3.18, "distance_to_its_periodic_image_ang": 9.5, "atoms_from_its_middle_ang": ["Ta 0.71 0.23 -1.39", "Ta -0.81 -1.27 0.27", "Ta 0.14 1.09 1.07", "Ta -1.69 0.89 -0.69", "Ta 1.66 -0.93 0.74"], "nearest_slab_atoms_ang": ["O -0.19 -0.56 -3.32", "O 0.76 1.84 -3.17", "O 2.27 -0.11 -3.20", "O -2.21 1.38 -3.12", "H -0.05 -1.54 -3.30", "H -1.67 2.19 -3.16", "H -0.01 2.39 -2.99", "H -2.65 -1.30 -2.27", "H 3.04 0.50 -3.14", "Al 0.93 0.41 -4.54", "H -1.34 -3.09 -2.28", "H 1.60 -2.80 -2.28", "H -4.63 1.18 -2.31"]}, "reacted": {"shape": "three-dimensional", "distances_between_neighbours_ang": [2.41, 2.47, 2.51, 2.55, 2.62, 2.63, 2.64, 2.69, 2.94], "each_atom's_nearest_in_the_slab_ang": ["H 2.70, H 2.95, H 2.99", "O 2.15, H 2.34", "O 2.30, H 2.52, H 2.59", "H 1.92, O 2.33, O 2.39, O 2.45", "H 1.98"], "heights_over_the_clean_slab's_highest_atom_but_H_ang": [3.35, 1.93, 2.33, 1.81, 4.15], "slab_bonds_parted": {"H–O": 1}, "largest_move_of_a_slab_atom_but_H_ang": 0.11, "bader_charge_e": 1.53, "atoms'_Hirshfeld_moments_muB": [-0.4, 0.1, -0.5, 0.0, -0.2], "moment_of_the_cell_muB": -1.0, "highest_filled_and_lowest_empty_level_on_the_mesh_from_the_vacuum_eV": [-3.55, -2.85], "distance_to_its_periodic_image_ang": 9.0, "atoms_from_its_middle_ang": ["Ta 1.05 -1.55 0.63", "Ta -1.05 1.47 -0.78", "Ta -1.19 -1.04 -0.38", "Ta 1.19 0.59 -0.90", "Ta 0.00 0.54 1.44"], "nearest_slab_atoms_ang": ["H 1.68 1.36 0.78", "O -0.20 1.20 -2.74", "O -1.19 -1.48 -2.64", "H 2.01 -1.37 -1.88", "O 2.38 1.56 -2.66", "H -2.80 0.35 -1.86", "O 1.67 -0.98 -2.73", "H -0.47 -0.83 -2.79", "O -2.09 3.10 -2.67", "H 0.83 3.36 -1.83", "O -2.89 0.53 -2.83", "H 0.81 -3.16 -1.83", "Al -1.70 1.61 -3.68", "H -1.35 3.74 -2.69", "H -3.76 -1.51 -1.85", "H 3.11 2.21 -2.58", "Al 2.82 0.08 -3.67"]}}, "lone_adatom": {"binding_against_the_free_atom_eV": {"r²SCAN+rVV10": 1.5, "PBEsol": 1.63, "rev-vdW-DF2": 1.46}, "in_r²SCAN+rVV10": {"each_atom's_nearest_in_the_slab_ang": ["O 2.09"], "heights_over_the_clean_slab's_highest_atom_but_H_ang": [2.14], "largest_move_of_a_slab_atom_but_H_ang": 0.13, "bader_charge_e": 0.09, "atoms'_Hirshfeld_moments_muB": [2.8], "moment_of_the_cell_muB": 3.0, "highest_filled_and_lowest_empty_level_on_the_mesh_from_the_vacuum_eV": [-3.35, -2.15]}}, "free_atom's_unpaired_electrons": {"r²SCAN+rVV10": 3.0, "PBEsol": 3.0, "rev-vdW-DF2": 3.0, "HSE06+D3(BJ)": 3.0}, "bulk_metal_cohesive_energy_eV": {"r²SCAN+rVV10": 8.3, "PBEsol": 8.93, "rev-vdW-DF2": 8.26}, "clean_slab_in_r²SCAN+rVV10": {"band_edges_from_the_vacuum_on_a_3x3_mesh_through_Gamma_eV": [-5.57, -0.57]}, "other_runs": "Those of the lone adatom, the clean slab and the other references are in this pair's record of two atoms, and each smaller cluster's in its own.", "notes_on_the_results": {"doubts": ["With 1, 2, 3, 4 and 5 Ta a reacted structure lies lower in r²SCAN+rVV10, so the intact ones that the energies use are only metastable."]}, "run_times": ["relaxations with a learned potential, and not DFT, 4 runs (159 atoms): 2 to 30 s each on one shared H100.", "search for a cluster's structures on the learned potential PET-MAD-S v1.6.0 (159 atoms): 1,839 s on 8 vCPUs (AMD EPYC).", "search for a cluster's structures on the learned potential PET-OMat-S v1.0.0 (159 atoms): 2,528 s on 8 vCPUs (AMD EPYC).", "r²SCAN+rVV10 points of a first look at a cluster, in the DFT code, 8 runs (159 atoms): 523 to 1,008 s each on 8 vCPUs (AMD EPYC 9755, Intel Xeon).", "r²SCAN+rVV10 points of a first look at a cluster (first steps chosen on PET-MAD-S v1.6.0, corrected to them), in the DFT code, 3 runs (159 atoms): 586 to 791 s each on 8 vCPUs (AMD EPYC 9755, Intel Xeon).", "r²SCAN+rVV10 points of a first look at a cluster (first steps chosen on PET-OMat-S v1.0.0, corrected to them), in the DFT code, 8 runs (159 atoms): 294 to 1,501 s each on 8 vCPUs (AMD EPYC, Intel Xeon).", "r²SCAN+rVV10 points that relax a cluster (first steps chosen on PET-OMat-S v1.0.0, corrected to them), in the DFT code, 3 runs (159 atoms): 1,279 to 2,243 s each on 8 vCPUs (Intel Xeon).", "r²SCAN+rVV10 points that relax a cluster, in the DFT code, 6 runs (159 atoms): 370 to 1,502 s each on 8 vCPUs (AMD EPYC 9755, Intel Xeon).", "r²SCAN+rVV10 points that relax a cluster (first steps chosen on PET-MAD-S v1.6.0, corrected to them), in the DFT code (159 atoms): 341 s on 8 vCPUs (Intel Xeon).", "r²SCAN+rVV10 points that relax a cluster, with the search for lower states, in the DFT code, 4 runs (159 atoms): 961 to 4,910 s each on 16 vCPUs (AMD EPYC, Intel Xeon).", "PBEsol points that relax a cluster, with the search for lower states, in the DFT code, 2 runs (159 atoms): 400 to 1,375 s each on 16 vCPUs (AMD EPYC, AMD EPYC 9755).", "rev-vdW-DF2 points that relax a cluster, with the search for lower states, in the DFT code, 2 runs (159 atoms): 467 to 493 s each on 16 vCPUs (AMD EPYC).", "r²SCAN+rVV10 single points of a cluster lifted off its slab, with the search for lower states, in the DFT code, 2 runs (5 atoms): 267 to 495 s each on 8 vCPUs (AMD EPYC 9755, Intel Xeon)."]}